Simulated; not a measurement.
{"property": "how strain changes a point defect's energies", "host": "monoclinic HfO2", "formula": "HfO2", "defect": "Br on a site of O", "symbol": "Br_O", "method": "Plane-wave PAW DFT, in a supercell of 144 sites with one k-point away from Γ, Gaussian smearing of 0.01 eV and no symmetry, at 0 K and without vibrations, dispersion or spin–orbit coupling. Each charge starts from its own lowest site, structure and spin, which a search of many sites, rebonded shapes and random moves had found in r²SCAN and HSE06, without strain. HSE06 relaxed the atoms to 0.005 eV/Å without strain, and to 0.01 at each strain of the series. DD-r²SCAN and r²SCAN each moved the atoms again, without strain. Each method has its own lattice and elastic constants, and its cutoff's middle is 510 eV in HSE06, 570 eV in DD-r²SCAN and 570 eV in r²SCAN. DD-r²SCAN is a dielectric-dependent global hybrid on r²SCAN, whose 22.0% of exact exchange is the inverse of r²SCAN's optical permittivity. Each relaxed cell was searched for lower electronic states, with an open shell's net spin held. A strained one starts from the unstrained structure and magnetic order, so another form may come lower under strain. Dipoles come from the stress less the perfect supercell's, averaged over the defect's own symmetry. Charged formation energies have Kumagai and Oba's correction, with r²SCAN's static permittivity and its slope in the strain. Their dipoles take the band edge's own slope, in place of the program's estimated offset.", "known_error": "Against measurements, and as a share of their mean size, HSE06 missed the volumes of 12 dopants in Si, Ge, GaAs and diamond by 20% on average, the pressure shifts of 16 levels in Si, Ge, GaAs and InP by 19%, and the traceless dipoles of 6 defects in Si and diamond by 26%, with every clear sign right. Most of those levels' shifts are largely the band's own. No other host was checked, and so no oxide or nitride.", "definitions": "Strain and stress are positive in tension. The conventional cell's a lies along x and its b in the plane of x and y, and tensors are listed as xx, yy, zz, yz, xz and xy. The elastic dipole is minus the formation energy's slope in the strain, with the atoms' chemical potentials fixed. The relaxation volume is that energy's slope in the pressure, where 1 Å³ is 6.24 meV/GPa. It's the crystal's change of volume at a fixed number of sites. An atom's listed neighbours are only its nearest, and may leave out bonds that are over about a tenth longer. A charged defect's values depend on where its electrons go, and have the Fermi level tied to the valence band's top unless they name the conduction band. Where a strain splits either edge, dipoles and slopes take its mean, while the series takes the highest valence state and the lowest conduction one. Under biaxial strain the crystal is a film on the named plane with a free face, and under uniaxial stress a bar along the named direction with free sides, both by linear elasticity. The values hold only for the printed form and its copies under the host's symmetry. Any form on an unlike site or along an unlike bond wasn't strained, though it can lie close in energy and have slopes of the other sign.", "notes": ["By the search it can also take the charge -1 and +5, at which it wasn't strained.", "All the methods share a supercell and k-point that needn't have the host's symmetry. Where an unpaired electron has nearly equal orbitals to choose from, that can pick one or turn the dipole."], "host_crystal": {"space_group": "P2_1/c", "a_b_c_Å": {"HSE06": [5.127, 5.174, 5.302], "DD-r²SCAN": [5.102, 5.164, 5.274], "r²SCAN": [5.113, 5.182, 5.295]}, "β_in_HSE06_degrees": 99.6, "volume_per_atom_Å3": {"HSE06": 11.56, "DD-r²SCAN": 11.42, "r²SCAN": 11.53}, "bulk_modulus_GPa": {"HSE06": 209, "DD-r²SCAN": 202, "r²SCAN": 195}, "elastic_constants_in_HSE06_GPa": {"C11": 358, "C12": 180, "C13": 107, "C15": 45, "C22": 421, "C23": 174, "C25": -9, "C33": 305, "C35": 2, "C44": 97, "C46": -11, "C55": 101, "C66": 141}, "band_gap_eV": {"HSE06": 5.72, "DD-r²SCAN": 6.59, "r²SCAN": 4.59}, "gap_under_pressure_meV_per_GPa": {"HSE06": 0.4, "DD-r²SCAN": 7.8, "r²SCAN": 5.4}, "dipole_to_add_per_unit_charge_for_the_conduction_band_in_HSE06_eV": [0.9, 1.7, -2.1, 0.0, -2.7, 0.0]}, "states": [{"charge": 3, "net_spin_μB": 0, "structure_in_HSE06": {"point_group_within_0.1_Å": "1", "in_words": "One Br lies between the sites, with 2 O at 1.95 to 2.03 Å and 2 Hf at 2.55 to 2.67 Å. A site of O, which in the perfect crystal has 3 neighbours at a mean 2.08 Å, is empty, with 3 Hf at 2.27 to 2.43 Å from its middle. The host's other largest moves are Hf by 0.45 Å.", "nearest_atoms_Å": ["Br 0.04 0.38 -0.69", "O -0.53 2.17 -0.21", "O 0.41 -1.24 -1.86", "Hf 0.74 0.37 2.69", "Hf 1.30 -2.10 -0.08", "Hf -2.19 0.74 0.49", "Hf 1.71 0.37 -2.77"]}, "Bader_charges_and_volumes_in_HSE06": "Br +0.25 e and 17.7 Å³; the perfect host's Hf +2.77 e and 9.8 Å³; the perfect host's O -1.39 e and 12.5 Å³", "elastic_dipole_eV": {"HSE06": [13.3, 22.7, 16.9, -2.8, 0.2, 0.7], "DD-r²SCAN": [12.2, 23.3, 14.1, -3.1, 0.7, 0.7], "r²SCAN": [12.7, 22.7, 14.1, -3.0, 0.7, 0.6]}, "relaxation_volume_Å3": {"HSE06": 12.4, "DD-r²SCAN": 10.8, "r²SCAN": 11.5}, "relaxation_volume_with_the_Fermi_level_at_the_conduction_band_Å3": {"HSE06": 12.6, "DD-r²SCAN": 14.5, "r²SCAN": 14.1}, "slopes_of_the_formation_energy": {"meV_per_%_of_biaxial_strain": {"(0 0 1)": {"HSE06": -203, "DD-r²SCAN": -219, "r²SCAN": -217}}, "meV_per_%_of_strain_under_uniaxial_stress": {"[1 0 0]": {"HSE06": -23, "DD-r²SCAN": -14, "r²SCAN": -22}}}}, {"charge": 1, "net_spin_μB": 0, "structure_in_HSE06": {"point_group_within_0.1_Å": "1", "in_words": "One Br has 2 Hf at 2.48 to 2.49 Å, 8 O at 2.61 to 2.97 Å, 1 Hf at 2.69 Å, 1 Hf at 3.07 Å and 1 Hf at 3.27 Å, and lies 0.78 Å from a site of O, which in the perfect crystal has 3 neighbours at a mean 2.08 Å. The host's other largest moves are O by 0.40 Å, Hf by 0.40 Å, Hf by 0.39 Å and O by 0.32 Å.", "nearest_atoms_Å": ["Br 0.00 0.00 0.00", "Hf 2.31 0.86 -0.34", "Hf -1.16 -2.19 0.23", "O 0.97 2.41 0.29", "Hf -0.54 0.34 -2.61", "O -2.03 -0.89 -1.55", "O -0.39 -1.49 2.23", "O -1.62 1.86 -1.36", "O 1.27 1.33 -2.19", "O -2.60 -0.84 1.10", "O -2.05 1.72 1.28", "O 2.65 -0.71 1.08", "Hf -1.41 0.23 2.72", "Hf -3.18 0.68 -0.35"]}, "Bader_charges_and_volumes_in_HSE06": "Br -0.60 e and 20.5 Å³", "elastic_dipole_eV": {"HSE06": [11.3, 23.7, 4.9, -4.5, 3.0, 10.1], "DD-r²SCAN": [10.6, 24.0, 3.0, -4.4, 3.5, 10.4], "r²SCAN": [10.8, 23.4, 3.7, -4.2, 3.3, 10.0]}, "relaxation_volume_Å3": {"HSE06": 7.1, "DD-r²SCAN": 5.1, "r²SCAN": 5.9}, "relaxation_volume_with_the_Fermi_level_at_the_conduction_band_Å3": {"HSE06": 7.2, "DD-r²SCAN": 6.3, "r²SCAN": 6.8}, "slopes_of_the_formation_energy": {"meV_per_%_of_biaxial_strain": {"(0 0 1)": {"HSE06": -295, "DD-r²SCAN": -307, "r²SCAN": -297}}, "meV_per_%_of_strain_under_uniaxial_stress": {"[1 0 0]": {"HSE06": -1, "DD-r²SCAN": 11, "r²SCAN": 4}}}}, {"charge": 0, "net_spin_μB": 1, "structure_in_HSE06": {"point_group_within_0.04_Å": "1", "in_words": "One Br has 2 Hf at 2.49 Å, 8 O at 2.60 to 3.02 Å, 1 Hf at 2.69 Å and 1 Hf at 3.09 Å, and lies 0.77 Å from a site of O, which in the perfect crystal has 3 neighbours at a mean 2.08 Å. The host's other largest moves are Hf by 0.45 Å, O by 0.40 Å, Hf by 0.36 Å and O by 0.34 Å. The largest moments, in μB, are 0.38 on Hf.", "nearest_atoms_Å": ["Br 0.00 0.00 0.00", "Hf 1.19 -2.18 -0.21", "Hf -2.27 0.94 0.38", "O -0.86 2.43 -0.34", "Hf 0.57 0.35 2.60", "O 0.43 -1.49 -2.22", "O 2.06 -0.89 1.55", "O 1.66 1.86 1.36", "O -1.23 1.37 2.20", "O -2.62 -0.72 -1.09", "O 2.64 -0.83 -1.09", "O 2.12 1.72 -1.29", "Hf 1.45 0.23 -2.72", "O -3.77 1.90 1.47"]}, "Bader_charges_and_volumes_in_HSE06": "Br -0.61 e and 20.6 Å³", "elastic_dipole_eV": {"HSE06": [14.5, 22.3, 6.3, 4.1, -0.2, -7.1], "DD-r²SCAN": [14.6, 22.4, 6.4, 4.0, 0.0, -7.1], "r²SCAN": [14.4, 21.9, 5.9, 3.9, 0.1, -7.3]}, "relaxation_volume_Å3": {"HSE06": 8.9, "DD-r²SCAN": 8.5, "r²SCAN": 8.6}, "slopes_of_the_formation_energy": {"meV_per_%_of_biaxial_strain": {"(0 0 1)": {"HSE06": -310, "DD-r²SCAN": -309, "r²SCAN": -306}}, "meV_per_%_of_strain_under_uniaxial_stress": {"[1 0 0]": {"HSE06": -52, "DD-r²SCAN": -51, "r²SCAN": -51}}}}], "levels": [{"transition": "(+3/+1)", "above_the_valence_band_eV": {"HSE06": 0.92, "DD-r²SCAN": 1.21, "r²SCAN": 0.16}, "growth_of_its_distance_from_the_valence_band_meV_per_GPa": {"HSE06": -16, "DD-r²SCAN": -18, "r²SCAN": -17}, "growth_of_its_distance_from_the_conduction_band_meV_per_GPa": {"HSE06": 17, "DD-r²SCAN": 26, "r²SCAN": 23}}, {"transition": "(+1/0)", "above_the_valence_band_eV": {"HSE06": 5.24, "DD-r²SCAN": 5.78, "r²SCAN": 4.4}, "growth_of_its_distance_from_the_valence_band_meV_per_GPa": {"HSE06": 11, "DD-r²SCAN": 21, "r²SCAN": 17}, "growth_of_its_distance_from_the_conduction_band_meV_per_GPa": {"HSE06": -11, "DD-r²SCAN": -13, "r²SCAN": -11}}], "agreement_of_the_methods": "Each of the defect's volumes and slopes has 3 methods. Of the 15 that aren't close to zero, they differ on the sign of 1 (the uniaxial slope for the charge +1 on [1 0 0]), and their range is a median 13% of the largest size. They agree on the order of the charges' volumes.", "series_in_HSE06": {"hydrostatic_pressure": {"volume_change_%": [-1.5, 0.0, 1.5], "pressure_GPa": [3.05, 0.0, -3.16], "band_gap_eV": [5.732, 5.718, 5.723], "charge_+3": {"change_in_formation_energy_meV": [216, 0, -269], "the_same_at_the_conduction_band_meV": [258, 0, -255], "mean_distance_from_Br_to_its_2_nearest_O_Å": [1.99, 1.987, 1.986]}, "charge_+1": {"change_in_formation_energy_meV": [119, 0, -164], "the_same_at_the_conduction_band_meV": [133, 0, -159], "mean_distance_from_Br_to_its_3_nearest_Hf_Å": [2.552, 2.554, 2.553]}, "charge_0": {"change_in_formation_energy_meV": [162, 0, -190], "mean_distance_from_Br_to_its_3_nearest_Hf_Å": [2.555, 2.556, 2.557]}, "(+3/+1)_above_the_valence_band_eV": [0.872, 0.92, 0.973], "(+1/0)_above_the_valence_band_eV": [5.28, 5.237, 5.21]}, "biaxial_strain_on_(0 0 1)": {"strain_%": [-2.0, -1.0, 0.0, 1.0, 2.0], "stress_GPa": [-8.91, -4.41, 0.0, 4.24, 8.28], "volume_change_per_unit_strain": 1.08, "band_gap_eV": [5.882, 5.782, 5.718, 5.67, 5.63], "rise_of_the_valence_top_beyond_its_mean_slope_meV": [-37, -8, 0, -7, -28], "charge_+3": {"change_in_formation_energy_meV": [317, 181, 0, -220, -477], "the_same_at_the_conduction_band_meV": [808, 372, 0, -365, -742], "mean_distance_from_Br_to_its_2_nearest_O_Å": [1.971, 1.979, 1.987, 1.994, 2.003]}, "charge_+1": {"change_in_formation_energy_meV": [598, 296, 0, -294, -588], "the_same_at_the_conduction_band_meV": [762, 360, 0, -342, -676], "mean_distance_from_Br_to_its_3_nearest_Hf_Å": [2.533, 2.544, 2.554, 2.564, 2.575]}, "charge_0": {"change_in_formation_energy_meV": [651, 316, 0, -306, -606], "mean_distance_from_Br_to_its_3_nearest_Hf_Å": [2.534, 2.546, 2.556, 2.566, 2.576]}, "(+3/+1)_above_the_valence_band_eV": [1.061, 0.978, 0.92, 0.883, 0.865], "(+1/0)_above_the_valence_band_eV": [5.289, 5.256, 5.237, 5.225, 5.219]}, "uniaxial_stress_along_[1 0 0]": {"strain_%": [-1.0, 0.0, 1.0], "stress_GPa": [-2.48, 0.0, 2.59], "volume_change_per_unit_strain": 0.49, "band_gap_eV": [5.737, 5.718, 5.7], "charge_+3": {"change_in_formation_energy_meV": [18, 0, -30], "the_same_at_the_conduction_band_meV": [75, 0, -85], "mean_distance_from_Br_to_its_2_nearest_O_Å": [1.991, 1.987, 1.984]}, "charge_+1": {"change_in_formation_energy_meV": [-4, 0, -7], "the_same_at_the_conduction_band_meV": [15, 0, -26], "mean_distance_from_Br_to_its_3_nearest_Hf_Å": [2.555, 2.554, 2.553]}, "charge_0": {"change_in_formation_energy_meV": [48, 0, -57], "mean_distance_from_Br_to_its_3_nearest_Hf_Å": [2.558, 2.556, 2.555]}, "(+3/+1)_above_the_valence_band_eV": [0.909, 0.92, 0.932], "(+1/0)_above_the_valence_band_eV": [5.288, 5.237, 5.187]}}, "run_times": ["HSE06 relaxation and search for lower states of the perfect supercell, in the DFT code (144 atoms): 42 s on one H200.", "HSE06 relaxation and search for lower states, in the DFT code, 3 runs (144 atoms): 38 to 43 s each on one H200.", "HSE06 relaxations and searches for lower states under strain of the perfect supercell, in the DFT code, 2 runs (144 atoms): 76 to 92 s each on one H200.", "HSE06 relaxations and searches for lower states under strain of the perfect supercell, in the DFT code (144 atoms): 138 s on one H100.", "HSE06 relaxations and searches for lower states under strain, in the DFT code, 3 runs (144 atoms): 272 to 286 s each on one H200.", "DD-r²SCAN relaxation and search for lower states of the perfect supercell, in the DFT code (144 atoms): 56 s on one H200.", "DD-r²SCAN relaxation and search for lower states, in the DFT code, 3 runs (144 atoms): 55 to 68 s each on one H200.", "r²SCAN relaxation and search for lower states of the perfect supercell, in the DFT code (144 atoms): 178 s on 16 vCPUs (AMD EPYC).", "r²SCAN relaxation and search for lower states, in the DFT code, 3 runs (144 atoms): 201 to 378 s each on 16 vCPUs (AMD EPYC, Intel Xeon)."]}